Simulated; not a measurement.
{"formula": "Ca3Pd2Zn2", "space_group": "Pbcm", "property": "plasma frequency and Fermi velocity", "method": {"name": "r²SCAN", "program": "The DFT code and BoltzTraP2 26.3.1", "known_error": "In our tests on 28 metals, its plasma frequencies missed the measured ones by 13% in the median and were mostly too high, most of all in the magnets Fe and FeSn, at 1.7 and 2.6 times the measured."}, "notes": ["BoltzTraP2 interpolated the bands from 7820 irreducible k-points. The sums over the Fermi surface are at 300 K, without spin–orbit coupling. The plasma frequency is Drude's, unscreened. All electrons are taken to have one mean free path λ, which isn't calculated. Correlations that make electrons heavier are left out."], "values": {"plasma_frequency_eV": 2.67, "rms_fermi_velocity_1e5_m_per_s": 3.46, "resistivity_times_mean_free_path_1e-16_ohm_m2": 26.1, "lowest_plasma_frequency_eV": 2.4, "highest_plasma_frequency_eV": 2.85, "resistivity_times_mean_free_path_along_best_axis_1e-16_ohm_m2": 22.5, "resistivity_times_mean_free_path_along_worst_axis_1e-16_ohm_m2": 31.6}, "structure": {"cell": {"a": 5.73, "b": 7.877, "c": 13.986}, "sites": [["Ca", "4d", 0.1288, 0.2476, 0.25], ["Ca", "8e", 0.3585, 0.6029, 0.0984], ["Pd", "8e", 0.137, 0.5334, 0.5925], ["Zn", "4c", 0.1254, 0.25, 0], ["Zn", "4d", 0.3519, 0.8997, 0.25]], "relaxed_in": "r²SCAN", "starting_structure": "a guess, made by putting other elements into another crystal's structure, and relaxing or resizing it with learned potentials"}, "ground_state": {"method": "r²SCAN", "program": "dft", "energy_above_hull_meV_per_atom": 0, "magnetic_order": "none"}, "notes_on_the_results": {"notes": ["The plasma frequency is 2.85 eV along c, 2.73 along b and 2.40 along a, with a root mean square of 2.67. On their own k-mesh, these sums have 0.51 states per eV and atom at the Fermi level.", "The resistivity times λ is 22.5 × 10⁻¹⁶ Ω m² along c, 25.8 along b and 31.6 along a, with a harmonic mean of 26.1."]}, "run_times": {"this_property": ["r²SCAN single point with band energies, 29 runs (28 atoms, 105 k-points): from 68 s (bands at 72 k-points) to 5.3 min (bands at 651 k-points) on 16 vCPUs, summing to 81 min.", "BoltzTraP2, band interpolation and Boltzmann transport, 6 runs (28 atoms, 13 bands): from 2 s (30 irreducible k-points) to 51 s (2,891 irreducible k-points) on 4 vCPUs (AMD EPYC), summing to 71 s.", "BoltzTraP2, band interpolation and Boltzmann transport (28 atoms, 13 bands, 7,820 irreducible k-points): 3.1 min on 32 vCPUs (AMD EPYC).", "Together these used 23 vCPU-hours."]}}